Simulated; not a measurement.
{"capacitor": "A film of polar (Pca2₁) ZrO₂ (001), 8 cation planes thick, at the polar bulk's lattice, between Co-ended CoSi₂(001) electrodes, polarised upwards, with one O moved from the film's outermost layer into the electrode at the top face", "model": "It's a periodic stack at 0 K, which starts as one domain with abrupt, coherent interfaces, though the search may move their outermost anions. One slab of the electrode joins the film's top to the next image's bottom, which shorts the capacitor. The cell's area is 53.3 Å², each plane has 4 of the film's cations, and the electrodes are strained onto it. Unless a change is named, the film starts stoichiometric, with each face ending in half of a plane of O, one for each outermost cation. Polarisation is counted from the cubic fluorite's, with every O kept between its two planes of cations.", "method": "Plane-wave PAW DFT in VASP 6.6.1 at 520 eV, with 4 irreducible k-points, Gaussian smearing of 0.15 eV and no spin. For each face the learned potential PET-MAD proposed structures, from a basin-hopping search of the registry and the outermost atoms' places, at one orientation of the electrode. Where it found several low ones, they were ranked by three DFT steps each, in a film of 6 cation planes whose middle was held as in the bulk. The whole stack's atoms and its third cell vector were then relaxed in r²SCAN+rVV10, with PET-MAD proposing the steps. Every other method is a single point on that structure. In that relaxed stack PET-MAD tried 12 anions to take and 24 places for the atom. After three DFT steps its best starts had 0.00 eV and 0.13 eV over the one that was relaxed in r²SCAN+rVV10, as a neutral cell. The defect repeats every 53 Å² (1.9×10¹⁴ cm⁻²), with its nearest image 7.3 Å away. A defect can trade electrons with the electrodes, and a charged one is then a sheet of charge, which can cost more than a dilute one would. No atom enters or leaves the cell. Where atoms took each other's sites, the defect is given where it ended. The emptied site is carried with the cation planes beside it. The bands' shifts are those of the electrostatic potential at the cations. A barrier is the distance from the Fermi level to the film's band edge, extrapolated to its outermost cations along the straight line of the electrostatic potential at its middle's atoms, whose slope is the field. In a polar (001) fluorite that line is fitted with a tail from each face, which falls to 31% a plane, so its field is the one that the middle would have without the faces' distortions. r²SCAN+rVV10's edges are those of a crystal that repeats the film's middle, on a Γ-centred mesh and without spin–orbit coupling. A layer's offset is null where it lacks a fifth or more of the bulk's anions. The outermost layer has the O on both sides of the outermost cations.", "known_errors": "Against measurements of which electrode takes more oxygen from Hf₀.₅Zr₀.₅O₂, three of four pairs are in the right order, which just misses our mark. TiN rightly comes before RuO₂, Mo and Pt, but W wrongly comes after Pt, by 0.3 eV (9%). Faces of nearly the same energy can have very different barriers, and the search can miss a lower one. Between HfO₂, Hf₀.₅Zr₀.₅O₂ and ZrO₂ on one electrode, beyond the usual shift between those films, 30% of the barriers differed by over 0.25 eV (14% of their mean), and the worst by 2.5 eV, which can reverse the change on switching. So such a difference may come from the face that was found, and not from the film or electrode.", "numerical_checks": "The relaxation took 4 DFT points, and left a largest force of 0.026 eV/Å. A single point with spin ended with no moment over 0.05 µB.", "the_film's_bulk": {"lattice": "stress-free", "atoms_in_its_cell": 12, "that_cell's_r²SCAN+rVV10_edges_A": [5.269, 5.059, 5.081], "angles_deg": [90.0, 90.0, 90.0], "gaps_eV": {"r²SCAN+rVV10": 4.39, "PBEsol": 3.83, "LDA": 3.79, "RPBE": 3.93, "TASK": 5.1, "HSE06": 5.53}, "the_polar_phase's_r²SCAN+rVV10_polarisation_across_the_film_uC_per_cm2": 54.3, "its_PBEsol_optical_permittivity": 5.43}, "the_electrodes": {"crystal": "fluorite-type CoSi₂", "face": "Co-ended CoSi₂(001)", "r²SCAN+rVV10_bulk_a_b_c_A": [5.307, 5.307, 5.307], "principal_strains_to_fit_the_film_percent": [-0.7, -4.7], "atomic_planes": 7, "atoms_in_its_first_plane": {"Co": 4}}, "energy_to_make_it_eV": {"r²SCAN+rVV10": 3.46, "PBEsol": 3.21, "LDA": 3.25, "RPBE": 3.11, "the_methods_agree_in_sign": "yes", "PBEsol_on_a_finer_k-mesh": 3.22}, "without_the_defect": {"outcome": "It stays polar, with 129% of the bulk's polarisation across its middle.", "r²SCAN+rVV10_barriers_at_the_bottom_and_top_eV": {"for_electrons": [1.29, 2.85], "for_holes": [3.14, 1.58]}, "r²SCAN+rVV10_upward_field_MV_per_cm": 8.9}, "r²SCAN+rVV10_surroundings": {"the_emptied_site": {"height_above_the_bottom_cation_plane_A": 17.5, "its_nearest_atoms_before_A": "Co 1.90; Zr 2.02; Zr 2.09; Zr 2.47; O 2.54; O 2.58; O 2.62; O 2.63", "and_after_A": "Co 1.64; Zr 1.95; Zr 2.13; O 2.39; O 2.52; O 2.54; Zr 2.60; O 2.62"}, "the_moved_or_added_atom": {"height_above_the_bottom_cation_plane_A": 21.89, "its_nearest_atoms_A": "Si 1.69; Si 1.69; Co 1.86; Si 2.75; Co 2.77; Si 2.79; Si 2.84; Si 2.85", "Bader_charge_e": -1.58, "depth_past_the_electrode's_first_plane_of_metal_A": 2.71}, "electrons_that_the_electrode's_own_atoms_gain_at_the_bottom_and_top_by_Bader": [0.08, -0.85], "cation_planes_from_the_bottom": {"height_A": [0.0, 2.53, 5.06, 7.59, 10.12, 12.64, 15.13, 17.51], "cations'_offset_above_their_layer's_anions_A": [null, 0.35, 0.36, 0.36, 0.36, 0.37, 0.39, null], "that_offset_in_the_bulk_A": [0.29, 0.29, 0.29, 0.29, 0.29, 0.29, 0.29, 0.29], "states_at_the_Fermi_level_per_eV_and_cation": [0.043, 0.0029, 0.00024, 2e-05, 5.9e-05, 0.00068, 0.013, 0.13], "cations'_mean_Bader_charge_e": [2.62, 2.68, 2.68, 2.68, 2.68, 2.68, 2.67, 2.31], "that_offset_without_the_defect_A": [null, 0.36, 0.36, 0.37, 0.37, 0.38, 0.4, null], "the_defect's_shift_of_the_bands_against_the_Fermi_level_eV": [-0.06, -0.09, -0.12, -0.16, -0.19, -0.2, -0.15, 0.01]}}, "r²SCAN+rVV10_structure": {"formula": "O64Zr32Co16Si24", "cell_A": [[5.269, 5.059, 0.0], [-5.269, 5.059, 0.0], [0.022, -4.865, 29.928]], "only_these_atoms_are_printed": "those within 4.5 Å of the defect", "the_emptied_site_x_y_z_A": [-0.5, 5.77, 17.5], "atoms_x_y_z_A": "O -0.64 5.89 13.12; O 1.28 4.05 13.88; O -1.40 3.57 13.89; Zr -0.19 4.98 15.05; Zr 2.40 7.71 15.16; Zr 2.42 2.66 15.16; O 3.12 5.82 15.45; O -2.04 5.84 15.49; O 0.49 6.83 15.60; O -1.33 3.65 16.42; O -4.02 4.11 16.44; O 1.28 4.17 16.45; O -1.35 8.64 16.51; O -3.20 7.00 17.34; Zr -2.53 5.09 17.44; Zr 0.15 2.68 17.51; O 2.17 7.10 17.52; Zr 2.79 5.15 17.53; Zr 0.14 7.61 17.56; Co -2.63 7.53 19.06; Co -0.42 5.37 19.09; Co -0.06 0.22 19.26; Co -2.76 2.81 19.27; Si 1.20 4.01 20.02; Si 3.79 3.92 20.36; Si -1.18 1.73 20.41; Si 1.05 6.53 20.42; Si -1.51 4.09 20.60; Si 1.26 1.51 20.60; Si -4.09 4.03 20.64; Si -1.47 6.55 20.66; Co 2.15 4.94 21.84; Co 0.19 3.11 21.87; O 3.48 6.24 21.89; Co -0.18 7.81 21.99; Co -2.77 5.33 22.06; Si -4.10 4.02 23.35; Si 1.20 1.55 23.36; Si -1.41 4.08 23.37; Si -1.25 1.70 23.40; Si 1.10 6.52 23.40; Si 3.75 3.97 23.41; Si 1.20 4.06 23.61; Co -2.76 2.70 24.70; Co -0.18 0.28 24.70; Si -1.48 1.48 26.30"}, "run_times": ["r²SCAN+rVV10 relaxation of the film's bulk crystal in VASP (12 atoms): 608 s on 32 vCPUs (AMD EPYC).", "r²SCAN+rVV10, PBEsol, LDA, RPBE, TASK band edges of the film's bulk crystal in VASP (12 atoms): 92 s on 32 vCPUs (AMD EPYC).", "HSE06 band edges of the film's bulk crystal in VASP (12 atoms): 2,387 s on 32 vCPUs (AMD EPYC).", "r²SCAN+rVV10 Berry phases and PBEsol optical permittivity of the film's bulk crystal in VASP (12 atoms): 736 s on 32 vCPUs (AMD EPYC).", "r²SCAN+rVV10 relaxation of an electrode's bulk crystal in VASP (12 atoms): 708 s on 16 vCPUs (AMD EPYC).", "search for an interface's structure with the learned potential PET-MAD, 2 runs (88 atoms): 693 to 765 s each on 32 vCPUs (AMD EPYC).", "first relaxation of a capacitor with the learned potential PET-MAD, 6 runs (112 to 136 atoms): 14 to 17 s each on 8 vCPUs (AMD EPYC, Intel Xeon).", "r²SCAN+rVV10 relaxation of a capacitor in VASP, with steps from PET-MAD, 8 runs (112 to 136 atoms): 1,396 to 4,335 s each on 32 vCPUs (AMD EPYC, Intel Xeon).", "search for a defect's site with the learned potential PET-MAD (136 atoms): 238 s on 32 vCPUs (AMD EPYC).", "r²SCAN+rVV10 single point of a capacitor in VASP, with Bader charges by critic2, 2 runs (136 atoms): 1,276 to 1,402 s each on 32 vCPUs (AMD EPYC, Intel Xeon).", "PBEsol, LDA, RPBE single points of a capacitor in VASP, 2 runs (136 atoms): 1,668 to 1,722 s each on 32 vCPUs (AMD EPYC, Intel Xeon).", "PBEsol single point of a capacitor in VASP, 2 runs (136 atoms): 978 to 1,488 s each on 32 vCPUs (AMD EPYC).", "r²SCAN+rVV10 single point of a capacitor with spin in VASP, 2 runs (136 atoms): 3,083 to 3,464 s each on 32 vCPUs (AMD EPYC).", "single points of a capacitor in VASP, with no result: 1,240 s on 32 vCPUs (AMD EPYC).", "r²SCAN+rVV10 band edges and Berry phase of a crystal that repeats the film's middle in VASP (12 atoms): 100 s on 32 vCPUs (AMD EPYC)."]}